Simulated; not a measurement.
{"material": "C2/m NbSb₂(10-1) on I-42d CuPN₂(110)", "family": "metals on semiconductors and insulators", "design": {"substrate": "CuPN2", "film": "NbSb2", "fit": 1}, "method": "One abrupt interface between two stoichiometric slabs in vacuum, at 0 K, with the film strained to the substrate. Indices are on the axes of each space group's standard setting. Each crystal was relaxed beforehand in r²SCAN+rVV10 in VASP. The learned potential PET-MAD ranked its faces and endings, and with D3 chose the arrangement, and but for magnetic metals and some other magnets set the film's thinning and inner displacements and each slab's far face, which DFT holds as they are. r²SCAN+rVV10 in our DFT code (PAW, 480 eV, dipole correction) relaxed up to 6 Å on each side of the interface, and the same atoms of each slab alone, for up to three pairs of endings. The values are those of the pair with the highest work of separation less the cost of its two cuts, which is the potential's less what the bare slabs gain in DFT. Band edges are those of the unstrained bulk crystals in HSE06, plus any spin–orbit shift from r²SCAN in VASP, lined up by the atoms' potentials in each slab's middle, and followed to the interface along any field there.", "check_against_measurements": {"summary": "The barriers were compared with published measurements on 249 pairs, whatever face was measured and with a pair's two barriers related by its measured gap, and were 0.45 eV off for electrons and 0.53 for holes (root mean square), with the largest misses on wide gaps. Their differences between two substrates under one metal beat predicting none, though for electrons only narrowly without the gaps of over 5 eV, but those between two metals on one substrate didn't: they were 0.44 eV off against 0.38, though 70% of those measured at 0.2 eV or more had the right sign. The works were compared with those of 62 pairs, mostly from liquid drops on ceramics or glass and then raised by 28% (the median by which the solid metals' calculated surface energies exceed their liquids' measured surface tensions), and were 0.76 J/m² too high on average, most of all on nitrides, SiC and diamond, and their differences were worse than predicting none (1.04 against 0.54 J/m²). The dipole is unchecked. Where two metals' barriers were calculated to differ by 0.65 eV or more, the measured difference was typically a third of that, so a ranking of metals is the calculation's, and may not hold in real contacts. The 25 electron barriers that were calculated at 0.6 eV or less, with 1.5 eV or more for holes, were 0.5 eV too low on average. About a fifth of the library was added after this comparison: most of its magnets, ordered alloys and semimetals, every crystal of over 24 atoms, and those with Pr, Nd or a noble gas. Eleven electron barriers with those metals, seven of them Cr's, were then 0.77 eV off, or 0.43 without Cr on BN, which was 2.2 eV too low. Three more were stopped unfinished.", "properties": {"electron barrier": {"bar": "missed, with an error in a change of substrate of 0.63 eV, against a bar of 0.40 and 1.31 for predicting no change", "least_change_taken_as_resolved": "0.65 eV"}, "hole barrier": {"bar": "missed, with an error in a change of substrate of 0.80 eV, against a bar of 0.40 and 1.71 for predicting no change", "least_change_taken_as_resolved": "0.8 eV"}}, "failed": {"a barrier's change between two metals on one substrate": "an error of 0.44 eV, against a bar of 0.40 and 0.38 for predicting no change", "work of separation": "an error in a change of 1.04 J/m², against a bar of 0.45 and 0.54 for predicting no change"}}, "known_limit": "Against measurements of liquid metals on crystals with a gap, this method's works of separation did worse than predicting no change. They are those of ideal, clean faces, and can be many times the measured ones, above all on diamond, SiC and nitrides. Our DFT code often warns that a k-mesh, which is shifted off Γ, lacks the crystal's symmetry. For 107 bulk crystals with that warning, the HSE06 gaps were within 0.1 eV of VASP's. Its effect on the slabs is untested.", "warnings": ["Nothing tests how far the two crystals would react in time, or whether this interface could be grown. Other faces, endings or oxygen contents can give very different values."], "caution": "Some of these results are doubtful; see the notes after them.", "substrate": {"formula": "CuPN2", "space_group": "I-42d", "lattice_lengths_A": [4.45, 4.45, 7.667], "face": "(110)", "cells_in_the_ending": 1, "outer_planes_before_relaxing": "CuPN, N at 0.5 Å, CuPN at 1.8 Å, N at 2.1 Å", "on_the_relaxed_bare_face": "each element's outermost atom lies at a depth of 0.0 Å for N, 0.2 Å for Cu and 0.9 Å for P", "hse06_gap_eV": 3.29, "r2scan_rvv10_gap_without_spin_orbit_coupling_eV": 2.12, "spin_orbit_coupling_included": true, "bare_ionisation_energy_eV": 6.5, "bare_electron_affinity_eV": 3.21}, "film": {"formula": "NbSb2", "space_group": "C2/m", "lattice_lengths_A": [10.262, 3.658, 8.371], "face": "(10-1)", "cells_in_the_ending": 1, "outer_planes_before_relaxing": "Sb, Sb at 0.7 Å, Nb at 1.3 Å, Nb at 1.9 Å", "on_the_relaxed_bare_face": "each element's outermost atom lies at a depth of 0.0 Å for Sb and 1.3 Å for Nb", "note": "The lattice lengths are the unstrained crystal's, and the bare levels the strained film's.", "bare_work_function_eV": 4.91}, "fit": "2 cells of NbSb₂(10-1) on 3 of CuPN₂(110), with [010] along [001], in 72.4 Å² and 180 atoms; the film is strained by +4.8% and −0.1% in the plane and −1.1% along its normal", "values": {"electron_barrier_eV": 2.13, "hole_barrier_eV": 1.16, "work_of_separation_J_per_m2": 1.05, "shortest_distance_across_A": 2.12, "interface_dipole_eV": -0.43}, "standard_errors": {"electron_barrier_eV": 0.2, "hole_barrier_eV": 0.2, "interface_dipole_eV": 0.2}, "definitions": {"electron_barrier_eV": "The substrate's conduction edge less the Fermi level.", "hole_barrier_eV": "The Fermi level less the substrate's valence edge.", "work_of_separation_J_per_m2": "The energy to part the interface into two relaxed slabs, with the film still strained.", "shortest_distance_across_A": "The shortest distance between an atom of the substrate and one of the film.", "interface_dipole_eV": "How far joining raises the film's levels against the substrate's, from where a common vacuum level puts them.", "standard_errors": "Rough allowances for tied endings, a field in a slab, charge in r²SCAN's bands or a semimetal's gap on the k-mesh. They aren't statistical, and leave out the method's own error."}, "search": ["the learned potential PET-MAD, with D3's dispersion, relaxed 32 placings, and has a work of separation of 1.24 J/m² for this one", "CuPN₂ ends, before relaxing and in one cell of its face, in CuPN, N at 0.5 Å, CuPN at 1.8 Å, N at 2.1 Å", "NbSb₂ ends, before relaxing and in one cell of its face, in Sb, Sb at 0.7 Å, Nb at 1.3 Å, Nb at 1.9 Å"], "other_endings": [], "bonding": "shortest distance across 2.12 Å (Sb–N, the film's atom first); contacts within 1.17 times their covalent radii and 0.7 Å of both atoms' shortest: Sb–N 1.4 per nm² at 2.12 Å, Nb–N 1.4 per nm² at 2.21 Å, Sb–P 4.1 per nm² at 2.48–2.70 Å, Sb–Cu 5.5 per nm² at 2.54–2.89 Å, Nb–Cu 4.1 per nm² at 2.78–3.05 Å", "structure": {"cell_A": [[-5.926, 4.864, 0.0], [-3.026, -9.729, 0.0], [0.0, 0.0, 44.8]], "symbols": "N Cu P N N Cu P N N Cu P N N Cu P N N Cu P N N Cu P N N Cu P N N Cu P N N Cu P N N Cu P N N Cu P N N Cu P N N Cu P N N Cu P N N Cu P N N Cu P N N Cu P N N Cu P N N Cu P N N Cu P N N Cu P N N Cu P N N Cu P N N Cu P N N Cu P N N Cu P N N Cu P N N Cu P N N Cu P N N Cu P N N Cu P N N Cu P N N Cu P N N Cu P N N Cu P N N Cu P N Sb Sb Nb Nb Sb Sb Sb Sb Nb Nb Sb Sb Sb Sb Nb Nb Sb Sb Sb Sb Nb Nb Sb Sb Sb Sb Nb Nb Sb Sb Sb Sb Nb Nb Sb Sb", "substrate_atoms": 144, "positions_from_the_learned_potential_A": [[-2.81, -1.62, 7.22], [-4.22, -2.79, 7.51], [-2.4, -0.41, 8.07], [-5.91, 0.34, 7.98], [-2.45, -4.36, 9.01], [-1.96, -2.36, 9.02], [-4.97, -0.01, 9.29], [-6.02, 3.24, 9.55], [-5.55, 0.81, 10.61], [-2.48, -0.02, 10.83], [-4.47, -2.43, 10.85], [-2.89, -2.04, 11.08], [-6.34, 2.84, 12.17], [-4.96, -0.0, 12.4], [-2.0, -2.43, 12.4], [-2.08, -4.05, 12.67], [-2.57, -1.62, 13.71], [-4.48, -2.43, 13.98], [-2.48, -0.0, 13.98], [-5.87, 0.4, 14.24], [-2.42, -4.46, 15.28], [-2.0, -2.43, 15.55], [-4.96, -0.0, 15.55], [-6.01, 3.25, 15.81], [-5.53, 0.81, 16.86], [-2.48, -0.0, 17.12], [-4.48, -2.43, 17.12], [-2.91, -2.03, 17.39], [-6.35, 2.83, 18.43], [-4.96, -0.0, 18.7], [-2.0, -2.43, 18.7], [-2.08, -4.05, 18.96], [-2.57, -1.62, 20.0], [-4.47, -2.43, 20.25], [-2.47, 0.01, 20.28], [-5.85, 0.42, 20.5], [-2.42, -4.44, 21.54], [-1.95, -2.4, 21.82], [-4.92, 0.02, 21.82], [-5.98, 3.23, 22.1], [-5.49, 0.8, 23.12], [-2.37, 0.01, 24.03], [-4.47, -2.41, 23.37], [-2.89, -1.95, 23.59], [-6.32, 2.82, 24.72], [-3.74, -5.1, 24.92], [-1.95, -2.59, 24.81], [-2.05, -4.19, 24.87], [-6.8, -6.48, 7.22], [-5.19, 2.08, 7.51], [-6.39, -5.27, 8.07], [-0.95, 0.34, 7.98], [-3.41, 0.5, 9.01], [-5.95, -7.23, 9.02], [-0.01, -0.01, 9.29], [-4.09, -6.49, 9.55], [-3.62, -8.92, 10.61], [-6.48, -4.88, 10.83], [-5.44, 2.44, 10.85], [-3.86, 2.83, 11.08], [-4.41, -6.89, 12.17], [-5.93, 4.86, 12.4], [-2.96, 2.43, 12.4], [-3.05, 0.81, 12.67], [-6.56, -6.48, 13.71], [-5.44, 2.43, 13.98], [-6.47, -4.86, 13.98], [-0.91, 0.4, 14.24], [-3.39, 0.4, 15.28], [-2.96, 2.43, 15.55], [-8.95, -4.86, 15.55], [-4.08, -6.48, 15.81], [-3.6, -8.91, 16.86], [-6.47, -4.86, 17.12], [-5.44, 2.43, 17.12], [-3.87, 2.83, 17.39], [-4.42, -6.89, 18.43], [-8.95, -4.86, 18.7], [-5.99, -7.3, 18.7], [-3.05, 0.81, 18.96], [-6.56, -6.48, 20.0], [-5.44, 2.45, 20.28], [-6.48, -4.86, 20.28], [-0.88, 0.39, 20.52], [-3.36, 0.42, 21.57], [-2.96, 2.42, 21.88], [-0.01, 0.0, 21.87], [-4.1, -6.49, 22.09], [-3.67, -8.94, 23.15], [-6.47, -4.85, 23.53], [-5.4, 2.4, 23.43], [-3.83, 2.84, 23.72], [-4.4, -6.93, 24.74], [-4.73, -0.47, 25.9], [-2.95, 2.39, 25.1], [-3.21, 0.87, 25.66], [-7.77, -1.62, 7.22], [-3.26, -7.65, 7.51], [-7.36, -0.41, 8.07], [-4.94, -4.52, 7.98], [-7.41, -4.36, 9.01], [-6.92, -2.36, 9.02], [-4.0, -4.87, 9.29], [-5.05, -1.62, 9.55], [-4.58, -4.05, 10.61], [-7.44, -0.02, 10.83], [-3.51, -7.29, 10.85], [-7.85, -2.04, 11.08], [-5.38, -2.02, 12.17], [-3.99, -4.86, 12.4], [-6.96, -2.43, 12.4], [-7.04, -4.05, 12.67], [-7.53, -1.62, 13.71], [-3.51, -7.3, 13.98], [-7.44, -0.0, 13.98], [-4.9, -4.46, 14.24], [-7.38, -4.46, 15.28], [-6.96, -2.43, 15.55], [-3.99, -4.86, 15.55], [-5.05, -1.62, 15.81], [-4.56, -4.05, 16.86], [-7.44, -0.0, 17.12], [-3.51, -7.3, 17.12], [-7.87, -2.03, 17.39], [-5.39, -2.03, 18.43], [-3.99, -4.86, 18.7], [-6.96, -2.43, 18.7], [-7.04, -4.05, 18.96], [-7.53, -1.62, 20.0], [-3.51, -7.3, 20.28], [-7.42, 0.0, 20.26], [-4.9, -4.46, 20.51], [-7.37, -4.45, 21.61], [-6.95, -2.41, 21.84], [-3.99, -4.87, 21.83], [-5.03, -1.62, 22.03], [-4.56, -4.04, 23.13], [-7.32, -0.09, 23.2], [-3.53, -7.34, 23.42], [-7.88, -2.01, 23.61], [-5.36, -2.0, 24.66], [-5.51, 4.46, 25.59], [-6.93, -2.54, 24.91], [-7.08, -4.06, 25.25], [-7.29, -1.27, 37.58], [-3.69, -8.97, 37.06], [-6.96, -3.89, 36.2], [-2.09, -4.0, 35.71], [-2.18, -1.08, 35.4], [-7.62, -1.68, 34.41], [-7.91, -5.05, 33.79], [-4.35, -0.71, 33.09], [-1.57, -0.33, 32.53], [-2.63, -7.73, 31.92], [-5.74, -2.44, 31.37], [-5.24, 4.28, 30.65], [-2.5, -1.42, 30.05], [-7.86, -2.1, 29.22], [-5.07, -1.56, 28.72], [-3.15, 0.66, 27.86], [-3.47, -8.67, 27.5], [-7.26, -0.46, 26.53], [-4.32, -3.7, 37.58], [-6.65, -6.54, 37.06], [-3.99, -6.32, 36.2], [-5.05, -1.56, 35.71], [-5.14, 1.35, 35.4], [-4.66, -4.11, 34.41], [-4.95, -7.48, 33.79], [-1.39, -3.14, 33.09], [-4.54, 2.1, 32.53], [-5.64, -5.26, 31.86], [-2.84, -4.9, 31.43], [-5.28, -7.88, 30.58], [-5.39, 1.02, 29.87], [-4.95, -4.45, 29.08], [-2.13, -4.1, 28.85], [-6.19, 3.28, 28.16], [-6.52, -6.27, 27.34], [-2.82, -2.06, 27.06]], "relaxed_positions_A": [[-2.81, -1.62, 7.22], [-4.22, -2.79, 7.51], [-2.4, -0.41, 8.07], [-5.91, 0.34, 7.98], [-2.45, -4.36, 9.01], [-1.96, -2.36, 9.02], [-4.97, -0.01, 9.29], [-6.02, 3.24, 9.55], [-5.55, 0.81, 10.61], [-2.48, -0.02, 10.83], [-4.47, -2.43, 10.85], [-2.89, -2.04, 11.08], [-6.34, 2.84, 12.17], [-4.96, 0.0, 12.4], [-2.0, -2.43, 12.4], [-2.08, -4.05, 12.67], [-2.57, -1.62, 13.71], [-4.48, -2.43, 13.98], [-2.48, 0.0, 13.98], [-5.87, 0.4, 14.24], [-2.42, -4.46, 15.28], [-2.0, -2.43, 15.55], [-4.96, 0.0, 15.55], [-6.01, 3.25, 15.81], [-5.53, 0.81, 16.86], [-2.48, 0.0, 17.12], [-4.48, -2.43, 17.12], [-2.91, -2.03, 17.39], [-6.35, 2.83, 18.43], [-4.96, 0.0, 18.7], [-2.0, -2.43, 18.7], [-2.08, -4.05, 18.96], [-2.57, -1.62, 20.0], [-4.47, -2.43, 20.25], [-2.47, 0.01, 20.28], [-5.85, 0.41, 20.51], [-2.42, -4.45, 21.55], [-1.97, -2.43, 21.83], [-4.92, 0.01, 21.83], [-5.99, 3.23, 22.13], [-5.49, 0.8, 23.14], [-2.38, 0.02, 24.04], [-4.47, -2.41, 23.4], [-2.88, -1.96, 23.64], [-6.32, 2.79, 24.76], [-3.82, -5.05, 24.92], [-1.95, -2.61, 24.85], [-2.06, -4.22, 24.92], [-6.8, -6.48, 7.22], [-5.19, 2.08, 7.51], [-6.39, -5.27, 8.07], [-0.95, 0.34, 7.98], [-3.41, 0.5, 9.01], [-5.95, -7.23, 9.02], [-0.01, -0.01, 9.29], [-4.09, -6.49, 9.55], [-3.62, -8.92, 10.61], [-6.48, -4.88, 10.83], [-5.44, 2.44, 10.85], [-3.86, 2.83, 11.08], [-4.41, -6.89, 12.17], [-5.93, 4.86, 12.4], [-2.96, 2.43, 12.4], [-3.05, 0.81, 12.67], [-6.56, -6.48, 13.71], [-5.44, 2.43, 13.98], [-6.47, -4.86, 13.98], [-0.91, 0.4, 14.24], [-3.39, 0.4, 15.28], [-2.96, 2.43, 15.55], [-8.95, -4.86, 15.55], [-4.08, -6.48, 15.81], [-3.6, -8.91, 16.86], [-6.47, -4.86, 17.12], [-5.44, 2.43, 17.12], [-3.87, 2.83, 17.39], [-4.42, -6.89, 18.43], [-8.95, -4.86, 18.7], [-5.99, -7.3, 18.7], [-3.05, 0.81, 18.96], [-6.56, -6.48, 20.0], [-5.44, 2.45, 20.28], [-6.48, -4.86, 20.29], [-0.89, 0.39, 20.53], [-3.36, 0.42, 21.58], [-2.96, 2.42, 21.88], [-0.01, -0.0, 21.89], [-4.1, -6.49, 22.12], [-3.68, -8.95, 23.17], [-6.44, -4.89, 23.56], [-5.41, 2.39, 23.44], [-3.84, 2.82, 23.74], [-4.41, -6.93, 24.77], [-4.72, -0.45, 25.93], [-2.97, 2.41, 25.12], [-3.21, 0.88, 25.69], [-7.77, -1.62, 7.22], [-3.26, -7.65, 7.51], [-7.36, -0.41, 8.07], [-4.94, -4.52, 7.98], [-7.41, -4.36, 9.01], [-6.92, -2.36, 9.02], [-4.0, -4.87, 9.29], [-5.05, -1.62, 9.55], [-4.58, -4.05, 10.61], [-7.44, -0.02, 10.83], [-3.51, -7.29, 10.85], [-7.85, -2.04, 11.08], [-5.38, -2.02, 12.17], [-3.99, -4.86, 12.4], [-6.96, -2.43, 12.4], [-7.04, -4.05, 12.67], [-7.53, -1.62, 13.71], [-3.51, -7.3, 13.98], [-7.44, 0.0, 13.98], [-4.9, -4.46, 14.24], [-7.38, -4.46, 15.28], [-6.96, -2.43, 15.55], [-3.99, -4.86, 15.55], [-5.05, -1.62, 15.81], [-4.56, -4.05, 16.86], [-7.44, 0.0, 17.12], [-3.51, -7.3, 17.12], [-7.87, -2.03, 17.39], [-5.39, -2.03, 18.43], [-3.99, -4.86, 18.7], [-6.96, -2.43, 18.7], [-7.04, -4.05, 18.96], [-7.53, -1.62, 20.0], [-3.52, -7.3, 20.29], [-7.42, 0.0, 20.26], [-4.9, -4.46, 20.52], [-7.38, -4.46, 21.61], [-6.97, -2.42, 21.85], [-4.0, -4.87, 21.84], [-5.02, -1.62, 22.06], [-4.55, -4.04, 23.14], [-7.33, -0.12, 23.25], [-3.54, -7.34, 23.44], [-7.88, -2.03, 23.64], [-5.36, -2.01, 24.7], [-5.58, 4.47, 25.67], [-6.92, -2.58, 24.92], [-7.07, -4.1, 25.25], [-7.31, -1.19, 37.66], [-3.71, -8.9, 37.14], [-6.97, -3.82, 36.28], [-2.11, -3.93, 35.79], [-2.2, -1.01, 35.47], [-7.64, -1.61, 34.48], [-7.93, -4.98, 33.87], [-4.37, -0.63, 33.17], [-1.59, -0.26, 32.6], [-2.67, -7.66, 31.99], [-5.77, -2.39, 31.43], [-5.29, 4.31, 30.71], [-2.53, -1.35, 30.1], [-7.9, -2.03, 29.28], [-5.09, -1.58, 28.74], [-3.13, 0.68, 27.9], [-3.46, -8.64, 27.58], [-7.32, -0.48, 26.59], [-4.34, -3.63, 37.66], [-6.67, -6.47, 37.14], [-4.01, -6.25, 36.28], [-5.07, -1.49, 35.79], [-5.16, 1.42, 35.47], [-4.68, -4.04, 34.48], [-4.97, -7.41, 33.87], [-1.41, -3.07, 33.17], [-4.55, 2.17, 32.6], [-5.66, -5.22, 31.93], [-2.85, -4.84, 31.47], [-5.34, -7.86, 30.66], [-5.42, 1.04, 29.9], [-5.0, -4.44, 29.17], [-2.2, -4.02, 28.85], [-6.25, 3.33, 28.19], [-6.53, -6.26, 27.41], [-2.83, -2.01, 27.08]], "largest_force_eV_per_A": 0.038}, "notes_on_the_results": {"warnings": ["The Fermi level has reached r²SCAN's own valence band, whose carriers hold it back, so the barriers are less sure. The edges are read just behind the relaxed atoms.", "NbSb₂ has few states at its Fermi level, which its faces, strain or doping can therefore move, and it's calculated without spin–orbit coupling.", "The joined cell has rearranged, moving an atom of Sb in NbSb₂ by 1.8 Å, and another search could end elsewhere."]}, "run_times": ["structure search with the learned potential PET-MAD and D3 (180 atoms): 398 s on 16 vCPUs (AMD EPYC).", "r²SCAN+rVV10 potentials and edges of a bulk crystal in our DFT code (8 atoms): 6 s on 16 vCPUs (AMD EPYC).", "HSE06 band edges of a bulk crystal in our DFT code (8 atoms): 8 s on 16 vCPUs (AMD EPYC).", "r²SCAN+rVV10 relaxation of a slab in our DFT code, 3 runs (36 to 180 atoms): 46 to 401 s each on 16 vCPUs (Intel Xeon).", "r²SCAN+rVV10 single point of a slab in our DFT code, 2 runs (144 to 180 atoms): 295 to 431 s each on 60 vCPUs (AMD EPYC, Intel Xeon).", "r²SCAN+rVV10 single point of a slab in our DFT code (36 atoms): 94 s on 16 vCPUs (Intel Xeon)."]}